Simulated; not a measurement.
{"film": "amorphous InGaZnO₄ of low density (5.24 g/cm³)", "defect": "an oxygen vacancy", "series": "Oxygen vacancies in amorphous InGaZnO₄ of low density (5.24 g/cm³), from site to site", "method": "Plane-wave PAW DFT in our DFT code, at the one k-point (¼, ¼, ¼) and at the film's own fixed lattice. r²SCAN found the structures, with the middle of a smooth cutoff at 330 eV in the searches and then at 540 eV. HSE06, DD-PBE0 and HISS are single points at those structures, at 510 eV. DD-PBE0 has 1/ε∞ = 0.307 of exact exchange, by the film's calculated ε∞, and HISS is a double range-separated hybrid. An even number of electrons was relaxed without spin, and then tested for a lower magnetic state in r²SCAN, but in the hybrids only at saddles with a narrow gap. \"HSE06, relaxed\" is no single point, but has each structure converged again in HSE06. At each charge DFT relaxed starting structures about the site, and for a full shell that stayed there a learned potential proposed more. The lowest form at the site was taken, which needn't be the lowest in the cell. Where hops were searched, it then settled, step by step, into any lower minimum that it reaches with its electrons kept, either over less than 0.2 eV or, if that minimum is no hop away, by a way no higher than its lowest hop. Values are for the settled form unless they say otherwise. A vacancy lies at that O site of the perfect film which is left over when all O are matched to those by the least movement, so it can move while trapped electrons stay on some of the same metals. An ionised one often settles at another site, and its main level then includes that move. Annealing, which wasn't done, would let an ionised one find lower sites and the glass close up further about it, and so raise its levels. A hop moves an O or H by over 1.5 Å to another site, or changes what an H is bonded to. It keeps any trapped electrons at every minimum and saddle on its way, and in r²SCAN has a barrier back of at least 0.15 eV. Its barrier is r²SCAN's highest saddle over the start, with no zero-point energy or correction for images. Where it has several, those within 0.1 eV of that one were tested too, and some lower ones, as where its prefactor is large. Its rate adds the waiting time over any of them that lengthens the wait by a quarter or more in some method. An untested one may still be the slowest. A rate is along that one way, and counts no time in any minimum but the start. A hop's end may fall further. A single hop may be undone, so these aren't the activation energies of diffusion. Climbing-image nudged elastic bands (NEBs) ran towards the likeliest neighbouring minima. A saddle was sought at each hump, and any that converged was relaxed down both sides, until saddles, or NEBs with no hump, joined the two ends, or a few rounds had run. The lowest hops found are given, with each sort of end in turn. Rates are from harmonic transition-state theory with quantum modes and no thermal expansion, times Skodje and Truhlar's tunnelling factor for a parabolic barrier. A prefactor is one saddle's rate divided by exp(−barrier/kT), so it includes the zero-point energy, which the barrier leaves out. Every method's rate has r²SCAN's prefactor, in which any other mode within 15 cm⁻¹ of zero counts as 15. The modes are the whole cell's, at the lower cutoff. Structures and charges are r²SCAN's. In, Ga and Zn count as bonded to O within 2.65, 2.35 and 2.5 Å, and to H within 2.45, 2.2 and 2.25. A bond to O is broken or made if it passes that by 0.15 Å on both sides. Coordinates are in Å from the O, the vacant site, the H or the middle of two H.", "film's_making": "The film is modelled by 8 cubic, periodic and stoichiometric cells of 168 atoms, with no surface and no hydrogen of their own. A learned potential cooled each from a melt, at 10 K/ps from 1,900 to 700 K, in a swollen box that it then released, which left it less dense, with wider voids. r²SCAN relaxed the cells to zero pressure, though a cube keeps a shear stress of about 1 GPa, and aged them: it put a vacancy (neutral, and +2) or a proton at each O, or a hydride beside each metal atom, relaxed, undid that and relaxed again, and kept any form that was over 0.04 eV lower with no O–O or metal–metal bond. A wider search can still find lower ones. A sputtered or ALD film isn't made so, and its structure may differ.", "known_errors": "At 34 sites r²SCAN's search was repeated with twice the effort and another seed. Of their 50 lowest barriers, 37 stayed within 0.05 eV. The rest moved by a median of 24%, and three several-fold, mostly as the defect began in another form. At the full cutoff and with opposite finite differences, 12 hops' r²SCAN prefactors moved by 0.08 of a decade (root mean square; 20%), but the harmonic approximation itself wasn't tested. Converged again in cells eight times as large, in r²SCAN at the lower cutoff, 61 barriers moved by 0.10 eV (root mean square; 12% of their mean), and most where the defect rearranges the film widely. Nine more had saddles whose filled level lay over r²SCAN's conduction edge or within 0.3 eV of it, and at least four of those ionised. Even with their electrons kept at the defect, the nine fell by 25% on average (17% in HSE06 at those structures), and two by over 75%. At the same structures, 31 r²SCAN barriers differed in VASP by 0.05 eV (root mean square; 6%). Against the RPA at the same structures, 36 barriers of defects with H were on average 12% lower in r²SCAN, and 7 to 8% in HSE06 and DD-PBE0, while HISS's scattered by 12%. For 24 of bare vacancies, the root mean square difference was 5% in HSE06 and DD-PBE0, 10% in r²SCAN and 14% in HISS. ", "lab_check": "We found no measured barrier or rate that is known to be this defect's, so these values are unchecked. Models of films' anneals and transistors' drift that were built on like calculations have missed their tests against measurements.", "cell": {"atoms": "In24 Ga24 Zn24 O96", "side_Å": 13.47, "film's_density_g/cm³": 5.24}, "site": "cell 3, site 144 (In2Zn2), an O that was chosen at random, apart from its cell's others", "charges": [{"charge": "+2", "start": {"vacant_O_site_in_the_perfect_film": {"its_metals_(and_how_many_O_each_has)": "Zn at 1.96 Å (3 O), In at 2.12 Å (4 O), In at 2.18 Å (5 O), Zn at 2.22 Å (5 O)", "Bader_charge_e": -1.27, "electron's_potential_energy_over_the_mean_at_O_eV": -0.83}}, "search": "10 relaxations at neighbouring places, 60 NEBs and 56 saddles", "hops": [{"hop": "the vacancy moves", "saddles_on_the_way": 6, "at_the_highest": "a rearrangement on the way", "film's_change": {"furthest_move": "O by 2.72 Å", "move_over_0.5_Å": "16 O, 5 Zn, 2 In and 4 Ga", "bonds_broken": "6 In–O, 2 Ga–O and 6 Zn–O", "bonds_made": "3 In–O and 4 Zn–O"}, "saddle": {"its_unstable_mode_moves_most": "O", "moving_O's_metals": "Zn at 1.80 Å (3 O), Zn at 1.82 Å (4 O)", "atoms_within_3.5_Å_of_the_moving_O_xyz": "O 0.00 0.00 0.00; Zn -1.66 -0.19 -0.68; Zn 0.34 1.32 1.21; O 2.32 0.18 1.10; In 2.54 0.70 -0.92; O -2.80 -0.12 1.16; O 2.41 -1.69 -1.07; O -1.36 1.75 -2.49; In 2.53 -1.93 1.04; O -0.12 0.91 3.22; O 1.75 1.42 -2.62", "imaginary_wavenumber_cm⁻¹": 94}, "end": {"metals_about_the_emptied_site": "InGa2Zn"}, "end_over_the_start_eV": {"r²SCAN": -0.28, "HSE06": -0.65, "DD-PBE0": -0.66, "HISS": -0.92, "HSE06, relaxed": -0.66}, "barrier_eV": {"r²SCAN": 0.98, "HSE06": 0.73, "DD-PBE0": 0.76, "HISS": 0.57, "HSE06, relaxed": 0.71}, "barrier's_range_across_methods": {"eV": 0.42, "percent_of_their_mean": 56}, "zero-point_change_eV": 0.06, "other_saddles_that_slow_it": [{"over_r²SCAN's_highest_eV": {"r²SCAN": -0.19, "HSE06": -0.08, "DD-PBE0": -0.2, "HISS": -0.22}, "imaginary_wavenumber_cm⁻¹": 77, "zero-point_change_eV": 0.08, "prefactor_THz": {"100 °C": 7.9, "250 °C": 14.0, "400 °C": 18.0}}], "rates": {"100 °C": {"prefactor_THz": 24.0, "log10_of_the_rate_per_second": {"r²SCAN": 0.1, "HSE06": 3.4, "DD-PBE0": 3.0, "HISS": 5.7, "HSE06, relaxed": 3.7}, "range_in_decades": 5.6}, "250 °C": {"prefactor_THz": 41.0, "log10_of_the_rate_per_second": {"r²SCAN": 4.1, "HSE06": 6.4, "DD-PBE0": 6.2, "HISS": 8.1, "HSE06, relaxed": 6.6}, "range_in_decades": 4.0}, "400 °C": {"prefactor_THz": 52.0, "log10_of_the_rate_per_second": {"r²SCAN": 6.3, "HSE06": 8.0, "DD-PBE0": 8.0, "HISS": 9.4, "HSE06, relaxed": 8.2}, "range_in_decades": 3.1}}, "notes": ["Its rates count the other saddle given too, while the barrier and the prefactor beside them are those of r²SCAN's highest alone. A height over it is from single points at both saddles, as the search left them, with spin tested only at a narrow gap. Relaxed HSE06 takes HSE06's."]}, {"hop": "the vacancy moves", "saddles_on_the_way": 4, "at_the_highest": "a rearrangement on the way", "film's_change": {"furthest_move": "Zn by 2.23 Å", "move_over_0.5_Å": "3 Zn, 22 O, 7 In and 1 Ga", "bonds_broken": "8 In–O, 3 Ga–O and 5 Zn–O", "bonds_made": "4 In–O, 2 Ga–O and 4 Zn–O"}, "saddle": {"its_unstable_mode_moves_most": "O", "moving_O's_metals": "Zn at 1.94 Å (4 O), In at 2.23 Å (5 O), In at 2.39 Å (5 O), In at 2.54 Å (6 O)", "atoms_within_3.5_Å_of_the_moving_O_xyz": "O 0.00 0.00 0.00; Zn -1.16 1.53 -0.29; In 1.02 -1.93 -0.45; In -1.41 -0.96 1.68; In 2.21 1.09 0.61; O -1.79 1.22 1.80; O 0.00 -2.56 1.33; O 2.40 -0.96 1.29; O 0.10 -0.39 3.08; O 0.94 -1.74 -2.50; Ga -0.25 1.46 2.86; O 1.12 2.34 1.97; In 1.87 1.25 -2.53; O 3.20 0.24 -1.09; O 1.97 2.68 -1.03", "imaginary_wavenumber_cm⁻¹": 60}, "end": {"metals_about_the_emptied_site": "In3Zn"}, "end_over_the_start_eV": {"r²SCAN": 0.77, "HSE06": 0.31, "DD-PBE0": 0.23, "HISS": -0.05, "HSE06, relaxed": 0.32}, "barrier_eV": {"r²SCAN": 1.03, "HSE06": 0.89, "DD-PBE0": 0.84, "HISS": 0.65, "HSE06, relaxed": 0.91}, "barrier's_range_across_methods": {"eV": 0.39, "percent_of_their_mean": 45}, "zero-point_change_eV": 0.06, "other_saddles_that_slow_it": [{"over_r²SCAN's_highest_eV": {"r²SCAN": -0.07, "HSE06": -0.3, "DD-PBE0": -0.32, "HISS": -0.37}, "imaginary_wavenumber_cm⁻¹": 107, "zero-point_change_eV": 0.11, "prefactor_THz": {"100 °C": 5.0, "250 °C": 11.0, "400 °C": 15.0}}], "rates": {"100 °C": {"prefactor_THz": 16.0, "log10_of_the_rate_per_second": {"r²SCAN": -0.9, "HSE06": 1.2, "DD-PBE0": 1.9, "HISS": 4.5, "HSE06, relaxed": 0.9}, "range_in_decades": 5.4}, "250 °C": {"prefactor_THz": 27.0, "log10_of_the_rate_per_second": {"r²SCAN": 3.3, "HSE06": 4.8, "DD-PBE0": 5.4, "HISS": 7.2, "HSE06, relaxed": 4.7}, "range_in_decades": 3.9}, "400 °C": {"prefactor_THz": 34.0, "log10_of_the_rate_per_second": {"r²SCAN": 5.6, "HSE06": 6.8, "DD-PBE0": 7.3, "HISS": 8.7, "HSE06, relaxed": 6.7}, "range_in_decades": 3.1}}, "notes": ["Its rates count the other saddle given too, while the barrier and the prefactor beside them are those of r²SCAN's highest alone. A height over it is from single points at both saddles, as the search left them, with spin tested only at a narrow gap. Relaxed HSE06 takes HSE06's."]}, {"hop": "the vacancy moves", "saddles_on_the_way": 6, "at_the_highest": "a rearrangement on the way", "film's_change": {"furthest_move": "O by 3.08 Å", "move_over_0.5_Å": "32 O, 6 Zn, 5 In and 4 Ga", "bonds_broken": "8 In–O, 5 Ga–O and 7 Zn–O", "bonds_made": "5 In–O, 3 Ga–O and 9 Zn–O"}, "saddle": {"its_unstable_mode_moves_most": "O", "moving_O's_metals": "Ga at 1.81 Å (4 O), Zn at 1.85 Å (3 O)", "atoms_within_3.5_Å_of_the_moving_O_xyz": "O 0.00 0.00 0.00; Ga -1.14 1.27 0.61; Zn -0.19 -1.04 -1.51; Zn 0.05 2.21 -1.62; O -0.05 2.79 0.11; Zn 0.33 -1.04 2.58; O -2.49 1.38 -0.67; O 1.13 0.72 2.84; O -1.75 1.36 2.30; O -1.36 -1.78 2.41; O -0.40 -2.89 -1.77; O 0.48 -0.88 -3.30", "imaginary_wavenumber_cm⁻¹": 122}, "end": {"metals_about_the_emptied_site": "InGa2Zn"}, "end_over_the_start_eV": {"r²SCAN": -0.7, "HSE06": -1.23, "DD-PBE0": -1.31, "HISS": -1.64, "HSE06, relaxed": -1.22}, "barrier_eV": {"r²SCAN": 1.24, "HSE06": 0.89, "DD-PBE0": 0.83, "HISS": 0.55, "HSE06, relaxed": 0.85}, "barrier's_range_across_methods": {"eV": 0.69, "percent_of_their_mean": 79}, "zero-point_change_eV": 0.14, "other_saddles_that_slow_it": [{"over_r²SCAN's_highest_eV": {"r²SCAN": -0.11, "HSE06": -0.21, "DD-PBE0": -0.24, "HISS": -0.3}, "imaginary_wavenumber_cm⁻¹": 126, "zero-point_change_eV": 0.13, "prefactor_THz": {"100 °C": 3.6, "250 °C": 8.8, "400 °C": 13.0}}], "rates": {"100 °C": {"prefactor_THz": 9.6, "log10_of_the_rate_per_second": {"r²SCAN": -3.8, "HSE06": 0.9, "DD-PBE0": 1.8, "HISS": 5.6, "HSE06, relaxed": 1.5}, "range_in_decades": 9.3}, "250 °C": {"prefactor_THz": 24.0, "log10_of_the_rate_per_second": {"r²SCAN": 1.4, "HSE06": 4.8, "DD-PBE0": 5.4, "HISS": 8.1, "HSE06, relaxed": 5.2}, "range_in_decades": 6.7}, "400 °C": {"prefactor_THz": 35.0, "log10_of_the_rate_per_second": {"r²SCAN": 4.1, "HSE06": 6.8, "DD-PBE0": 7.3, "HISS": 9.4, "HSE06, relaxed": 7.2}, "range_in_decades": 5.3}}, "notes": ["Its rates count the other saddle given too, while the barrier and the prefactor beside them are those of r²SCAN's highest alone. A height over it is from single points at both saddles, as the search left them, with spin tested only at a narrow gap. Relaxed HSE06 takes HSE06's."]}]}, {"charge": "0", "start": {"vacant_O_site_in_the_perfect_film": {"its_metals_(and_how_many_O_each_has)": "Zn at 1.96 Å (3 O), In at 2.12 Å (4 O), In at 2.18 Å (5 O), Zn at 2.22 Å (5 O)", "Bader_charge_e": -1.27, "electron's_potential_energy_over_the_mean_at_O_eV": -0.83}, "trapped_electrons": {"in_a_bond_whose_level_is_mixed_with_r²SCAN's_highest_valence_state,_or_lies_under_it": "In with 3 O (and gains 0.68 e), In with 4 O (and gains 0.41 e)", "closest_of_those_metals": "In–In at 2.76 Å, against 3.11 in the perfect film"}}, "search": "11 relaxations at neighbouring places, 49 NEBs and 48 saddles", "ionising": "It can give electrons to the conduction band. In r²SCAN the lowest such way found has its top 0.56 eV over the start. That is only an upper bound, and has no rate, since the band lies well over its true edge at this k-point. That way is lower than any hop that was found at this charge, so in r²SCAN it would probably ionise first.", "hops": [{"hop": "the vacancy moves", "saddles_on_the_way": 5, "at_the_highest": "a rearrangement on the way", "film's_change": {"furthest_move": "O by 2.60 Å", "move_over_0.5_Å": "13 O, 2 In and 1 Zn", "bonds_broken": "4 In–O, 1 Ga–O and 3 Zn–O", "bonds_made": "5 In–O, 2 Ga–O and 3 Zn–O"}, "saddle": {"its_unstable_mode_moves_most": "O", "moving_O's_metals": "Zn at 1.88 Å (4 O), In at 2.10 Å (5 O), In at 2.21 Å (2 O)", "atoms_within_3.5_Å_of_the_moving_O_xyz": "O 0.00 0.00 0.00; Zn -0.26 1.86 0.09; In -0.24 -0.67 1.97; In 0.20 -1.80 -1.26; Zn -2.39 -0.67 -1.18; O -0.45 1.65 2.20; O 1.12 -2.29 1.86; O -3.39 0.42 0.12; O -1.99 2.76 -0.35; O 2.03 -1.65 -2.30", "imaginary_wavenumber_cm⁻¹": 94}, "end": {"trapped_electrons": {"of_the_highest_filled_level": "In with 2 O has 45% (and gains 0.97 e)"}, "metals_about_the_emptied_site": "In3Zn"}, "end_over_the_start_eV": {"r²SCAN": 0.43, "HSE06": 0.44, "DD-PBE0": 0.48, "HISS": 0.58}, "barrier_eV": {"r²SCAN": 0.87, "HSE06": 0.87, "DD-PBE0": 0.9, "HISS": 1.02, "HSE06, relaxed": 0.91}, "barrier's_range_across_methods": {"eV": 0.15, "percent_of_their_mean": 16}, "zero-point_change_eV": -0.01, "rates": {"100 °C": {"prefactor_THz": 1.5, "log10_of_the_rate_per_second": {"r²SCAN": 0.4, "HSE06": 0.4, "DD-PBE0": 0.0, "HISS": -1.6, "HSE06, relaxed": -0.1}, "range_in_decades": 2.0}, "250 °C": {"prefactor_THz": 1.5, "log10_of_the_rate_per_second": {"r²SCAN": 3.7, "HSE06": 3.7, "DD-PBE0": 3.5, "HISS": 2.3, "HSE06, relaxed": 3.4}, "range_in_decades": 1.4}, "400 °C": {"prefactor_THz": 1.4, "log10_of_the_rate_per_second": {"r²SCAN": 5.6, "HSE06": 5.6, "DD-PBE0": 5.4, "HISS": 4.5, "HSE06, relaxed": 5.3}, "range_in_decades": 1.1}}, "notes": ["At the end, relaxing in HSE06 led to another structure, with a move of 0.6 Å, so that has no value."]}], "notes": ["Its first way out only rearranged the O about it, while its electrons stayed on the same two metals. The search went on past such minima, and counted them as its own site."]}], "note_on_the_runs": "A run of rough relaxations has up to four, with the time of all and the steps of the longest.", "run_times": ["rough r²SCAN relaxations of a search, in our DFT code, 6 runs (167 atoms): 346 to 729 s each on 8 vCPUs (AMD EPYC, Intel Xeon).", "rough r²SCAN bands, with their saddles and descents, in our DFT code, 83 runs (167 atoms): 121 to 2,221 s each on 8 vCPUs (AMD EPYC, Intel Xeon).", "r²SCAN saddle search and single point, in our DFT code, 5 runs (167 atoms): 237 to 573 s each on 8 vCPUs (AMD EPYC, Intel Xeon).", "single points in HSE06, DD-PBE0, HISS, with the search for lower states, in our DFT code, 6 runs (167 atoms): 39 to 61 s each on one H200.", "HSE06 saddle search and single point, in our DFT code, 3 runs (167 atoms): 34 to 42 s each on one H200.", "r²SCAN relaxation and single point, in our DFT code, 4 runs (167 atoms): 240 to 305 s each on 8 vCPUs (AMD EPYC, Intel Xeon).", "HSE06 relaxation and single point, in our DFT code, 3 runs (167 atoms): 22 to 27 s each on one H200.", "the whole cell's rough r²SCAN force constants, by finite differences, in our DFT code, 4 runs (167 atoms): 171 to 204 s each on one H200.", "rough r²SCAN bands, with their saddles and descents, in our DFT code, 26 runs (167 atoms): 14 to 86 s each on one H100.", "single points in HSE06, DD-PBE0, HISS, with the search for lower states, in our DFT code, 2 runs (167 atoms): 46 to 47 s each on one H100.", "HSE06 saddle search and single point, in our DFT code (167 atoms): 34 s on one H100.", "HSE06 relaxation and single point, in our DFT code (167 atoms): 39 s on one H100.", "the whole cell's rough r²SCAN force constants, by finite differences, in our DFT code, 10 runs (167 atoms): 170 to 207 s each on one H100.", "single points in r²SCAN, HSE06, DD-PBE0, HISS, with the search for lower states, in our DFT code, 11 runs (167 atoms): 41 to 51 s each on one H100."]}